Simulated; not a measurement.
{"formula": "LaYCo4P4", "space_group": "P4/mmm", "property": "magnetocrystalline anisotropy and orbital moments", "method": {"name": "r²SCAN with spin–orbit coupling, in the projected form, by second variation, summed by tetrahedra, without the spins' canting", "program": "dft", "known_error": "On 20 ferromagnetic metals in our tests, given their measured structures and orders, it had the measured easy direction for 16 and the anisotropy constant within a factor of two for 10, but another order can reverse its sign. r²SCAN has no unique form for spins that can tilt. On 60 random magnets with small cells, in the DFT code but with smearing, older PAW data and coarser k-meshes, the spin–orbit part in its multicollinear form, which we trust less, differed from the projected form's by a median of 21%, and had the other sign for 6."}, "notes": ["These values belong to the calculated collinear order, which may well not be the real one, and another order would have others.", "The anisotropy is for 0 K, and includes the dipolar energy. We haven't tested the orbital moments against measurements.", "The remaining notes are on the crystal's structure and ground state.", "r²SCAN can give a metal moments that are too large, or that the real one lacks, and can choose the wrong order."], "caution": "The crystal's structure or ground state is in some doubt; see the notes after the results.", "values": {"anisotropy_constant_MJ_per_m3": -0.13, "anisotropy_energy_meV_per_magnetic_atom": -0.029, "easy_plane_at_right_angles_to": "c", "direction_is_clear_of_the_k_point_error": true, "field_that_turns_it_out_of_the_plane_T": 1.2, "spin_magnetisation_T": 0.26, "orbital_moments_μB": {"spins along c": {"Co": 0.028}, "spins along a": {"Co": 0.02}}}, "structure": {"cell": {"a": 3.838, "c": 10.072}, "sites": [["La", "1a", 0, 0, 0], ["Y", "1d", 0.5, 0.5, 0.5], ["Co", "4i", 0, 0.5, 0.2694], ["P", "2g", 0, 0, 0.3788], ["P", "2h", 0.5, 0.5, 0.159]], "relaxed_in": "r²SCAN", "starting_structure": "a guess, made by putting other elements into another crystal's structure, and relaxing or resizing it with learned potentials"}, "ground_state": {"method": "r²SCAN", "program": "dft", "energy_above_hull_meV_per_atom": 0, "magnetic_order": "ferromagnetic", "kind_of_order_is_decided_in_this_method": false}, "notes_on_the_results": {"notes": ["Spin–orbit coupling is added to the collinear state by second variation. In r²SCAN the spin moments within atomic spheres are Co 0.83 μB.", "The spins lie in the plane at right angles to c. Along c they cost 0.0293 meV per magnetic atom more, so K = −0.127 MJ/m³, to within about 0.025 from the k-points and how they are summed.", "In meV per magnetic atom, the energy along a less that along c is made of −0.0252 from spin–orbit coupling in second variation with smearing, +0.0007 from removing the smearing and −0.0048 from the dipolar fields between the atoms (without a sample's shape). Half the change in each element's spin–orbit energy is La −0.0038, Y −0.0061, Co −0.0190, P +0.0038. That splits what two elements cause together equally between them, and would add up to the first part if second order were exact.", "Orbital moments are means over a site's atoms, projected on orthogonalised (Löwdin) atomic orbitals, in second variation, and positive where parallel to the atom's spin.", "As a magnet it has no easy axis, and so no magnetic hardness.", "The dipolar part is summed over the spin density of the run without spin–orbit coupling. It leaves out each atom's field on itself, taking an atom to be all the points that lie nearest to it. With touching spheres as the atoms, it would be −0.0047 meV per magnetic atom, in place of −0.0048.", "In its projected form, r²SCAN sees the spin density only along the direction that is being tested, so a tilt of the spins away from that direction has no exchange field. Symmetry lets the spins cant when they lie along some of these directions. The projected form leaves out the energy of that canting, which can exceed the whole anisotropy, and reverse its sign.", "The finest k-mesh has 2,304 points. The directions' energies are summed on it by tetrahedra, which have no smearing but converge more slowly with the k-mesh. The density, the spin and orbital moments and the elements' shares have a Gaussian smearing of 0.1 eV. The PAW data and the cutoff, of 561 eV, are the defaults of the DFT code.", "The remaining notes are on the crystal's structure and ground state.", "The magnetic order is undecided, since the lowest states are too close to rank with confidence."]}, "run_times": {"this_property": ["r²SCAN single point (10 atoms, 288 k-points, spin-polarised): 30 s on 4 vCPUs (Intel Xeon).", "NumPy and SciPy, dipolar sum over the spin density: 8 s on 4 vCPUs (Intel Xeon).", "r²SCAN single point with force-theorem magnetic anisotropy, continued from the converged state (10 atoms, 288 k-points, 2,304-point k-mesh for the non-self-consistent bands, spin-polarised): 3.7 min on 4 vCPUs (Intel Xeon).", "Together these used 17 vCPU-minutes."]}}